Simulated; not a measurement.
{"property": "nucleation of a metal on a surface: a small cluster, flat against heaped", "metal": "Mo", "atoms": 5, "substrate": "hydroxylated α-Al₂O₃(0001), with 15.3 bridging OH per nm²", "series": ["Mo clusters on hydroxylated α-Al₂O₃(0001), with 15.3 bridging OH per nm², by the number of atoms", "Clusters of 5 atoms on hydroxylated α-Al₂O₃(0001), with 15.3 bridging OH per nm², by the metal", "Clusters of 5 Mo atoms, by the substrate"], "slab": "The slab was cut from the bulk crystal, with 4 Al–O₃–Al layers, of which the lowest is held. Each outer Al was replaced by three H. Its back is bare and relaxed. Its cell has 154 atoms.", "method": "Plane-wave PAW DFT, with a dipole correction, a 2×2 k-mesh and 0.03 eV of Gaussian smearing, from which the energies are extrapolated to none. r²SCAN+rVV10 (cutoff 570 eV) chose the structures. PBEsol (510 eV) and rev-vdW-DF2 (510 eV) relaxed those again wherever they give a value, with no wider search. All are on r²SCAN+rVV10's lattice. In the DFT code each final energy had a search for lower electronic states with collinear spins, which doesn't try every magnetic order. There is no spin–orbit, zero-point or thermal term, and no vibrations were calculated. The free atom is in each method's lowest state, which needn't be the real atom's.", "search": "The learned potentials PET-MAD-S v1.6.0 and PET-OMat-S v1.0.0 (with D3) and a third one relaxed 506 random, grown and altered starts, and any that split or came within 4.3 Å of its periodic image was dropped. r²SCAN+rVV10 at 450 eV on a 1×1 k-mesh shifted off Γ began to relax 21 of their low structures, and went on with 9, of which 4 had the full settings. A potential also chose some of the relaxations' steps, but every structure here ends on DFT's own forces (at most 0.06 eV/Å, or 0.08 in the other relaxed methods).", "definitions": "A cluster is heaped if an atom sits on top of others, or stands over 1.2 Å above one and clearly further from the slab, so an upright one counts. Any other is called flat, and can be tilted, puckered or even three-dimensional. Either may be a saddle. One under which a bond of the slab has parted counts apart, as reacted. Reactions, alloying and defects weren't searched for. But for their difference, the energies are of the lower of flat and heaped, and a positive binding is a gain.", "known_errors": "This method missed our own marks against measurements. In r²SCAN+rVV10, dimers' binding on metals had a median error of 47% (0.09 eV; always guessing the measured median gives 34%), too strong in 6 of 14, with the right sign in 10 of 11 changes over 0.1 eV. Lone atoms' binding, nearly all on metals, had a median error of 26% (0.53 eV; always guessing the measured median gives 15%), too strong in 21 of 26, with the right sign in 48 of 62 changes over 0.1 eV. Whether the flat cluster of six is the lower gave the observed wetting in 50 of 59 pairs, and wrongly said 'wets' in 9 and 'does not wet' in 0, while guessing that metals alone are wetted gets 50. No nitride, silica or passivated face was among these. A search of twice the effort from another seed, on 25 random pairs of this sort, ended over 0.1 eV lower for 8 of 129 structures and as much higher for 1 (by at most 1.2 eV, or 11% of that one's binding against free atoms). It found 6 forms that the first hadn't, and missed 3. With a denser mesh (and a metal one layer thicker) or a wider sheet, the binding per atom of 12 clusters of four against free atoms moved by at most 0.09 eV (2%). Heaped less flat moved by at most 0.11 eV (10% of its mean size), but for one case whose new search missed the lowest heap, by 2.0 eV.", "doubts": ["Some of these results are doubtful; see the notes after them."], "note": "Its flat form's atoms differ in height by 1.1 Å, so that form isn't a level layer.", "energies_eV": {"heaped less flat, for the whole cluster (positive if flat is lower)": {"r²SCAN+rVV10": -2.07}, "binding per atom, against lone adatoms": {"r²SCAN+rVV10": 2.3, "PBEsol": 3.54, "rev-vdW-DF2": 3.25}, "binding of the last atom, against a lone adatom": {"r²SCAN+rVV10": 3.7, "PBEsol": 5.13, "rev-vdW-DF2": 4.72}, "energy per atom over the bulk metal": {"r²SCAN+rVV10": 3.14, "PBEsol": 3.15, "rev-vdW-DF2": 2.99}, "binding per atom, against free atoms": {"r²SCAN+rVV10": 2.85, "PBEsol": 3.97, "rev-vdW-DF2": 3.77}, "binding against two clusters, of 3 and 2 atoms": {"r²SCAN+rVV10": 3.92, "PBEsol": 4.46, "rev-vdW-DF2": 4.01}}, "agreement_on_the_sign": {"binding per atom, against lone adatoms": "all 3 methods agree"}, "changes_of_form": ["In PBEsol the flat cluster became heaped.", "In rev-vdW-DF2 the flat cluster didn't converge.", "Of the flat structures that r²SCAN+rVV10 followed, 6 became heaped. So the one that is given may be barely stable, or a saddle.", "The methods' values for the flat cluster are of unlike magnetic states, whose atoms' moments sum to 5.5 μB in r²SCAN+rVV10 and 0.0 μB in PBEsol."], "reacted_over_the_lowest_intact_in_r²SCAN+rVV10_eV": -1.44, "structures_in_r²SCAN+rVV10": {"surface_cell_ang": [[12.58, 0.0], [-6.29, 10.89]], "flat": {"shape": "three-dimensional", "raised_atoms": 0, "distances_between_neighbours_ang": [2.14, 2.22, 2.32, 2.59, 2.6, 3.03, 3.23, 3.29], "each_atom's_nearest_in_the_slab_ang": ["H 2.51, O 2.58, H 2.58, H 2.64", "O 2.39, H 2.43, H 2.74", "H 2.47", "H 2.58", "O 2.31, H 2.51, H 2.54"], "heights_over_the_clean_slab's_highest_atom_but_H_ang": [2.4, 2.32, 3.31, 3.36, 2.29], "largest_move_of_a_slab_atom_but_H_ang": 0.14, "bader_charge_e": 0.33, "atoms'_Hirshfeld_moments_muB": [2.6, 2.8, -1.5, -1.3, 2.9], "moment_of_the_cell_muB": 6.0, "highest_filled_and_lowest_empty_level_on_the_mesh_from_the_vacuum_eV": [-3.96, -3.01], "binding_within_the_cluster_lifted_off_and_frozen_eV": 9.45, "binding_of_that_frozen_cluster_to_the_slab_eV": 2.71, "distance_to_its_periodic_image_ang": 8.4, "atoms_from_its_middle_ang": ["Mo -1.58 -0.08 -0.34", "Mo 0.26 2.64 -0.41", "Mo -0.69 -1.91 0.57", "Mo 0.65 0.81 0.62", "Mo 1.35 -1.45 -0.45"], "nearest_slab_atoms_ang": ["O 1.81 -1.56 -2.71", "O 0.87 3.06 -2.69", "H -1.65 2.97 -1.88", "H -0.68 -1.93 -1.90", "H 0.35 0.33 -1.89", "O -2.64 0.01 -2.68", "H -1.92 0.66 -2.85", "H 2.59 -0.97 -2.78", "H -0.51 4.90 -1.86", "H 1.72 3.53 -2.72", "O 0.11 0.44 -2.85", "O -1.69 2.69 -2.81", "O -0.75 -2.04 -2.88", "H 2.86 1.21 -1.86", "H 1.38 -4.45 -1.88"]}, "heaped": {"shape": "three-dimensional", "raised_atoms": 3, "distances_between_neighbours_ang": [2.25, 2.27, 2.28, 2.37, 2.39, 2.51, 2.53, 2.85, 2.87], "each_atom's_nearest_in_the_slab_ang": ["O 2.23, O 2.28, H 2.42, H 2.56", "H 3.01", "H 3.32", "O 2.44, H 2.72, H 2.73, H 2.77", "H 2.82, H 3.05"], "heights_over_the_clean_slab's_highest_atom_but_H_ang": [1.81, 3.68, 3.81, 2.3, 3.39], "largest_move_of_a_slab_atom_but_H_ang": 0.15, "bader_charge_e": 0.2, "atoms'_Hirshfeld_moments_muB": [0.1, 0.5, 0.1, 0.2, 0.8], "moment_of_the_cell_muB": 2.0, "highest_filled_and_lowest_empty_level_on_the_mesh_from_the_vacuum_eV": [-3.35, -2.76], "binding_within_the_cluster_lifted_off_and_frozen_eV": 10.9, "binding_of_that_frozen_cluster_to_the_slab_eV": 3.34, "distance_to_its_periodic_image_ang": 9.5, "atoms_from_its_middle_ang": ["Mo 0.94 -0.02 -1.19", "Mo 0.66 1.19 0.69", "Mo 0.93 -1.32 0.82", "Mo -1.26 1.08 -0.70", "Mo -1.26 -0.92 0.39"], "nearest_slab_atoms_ang": ["O -0.12 -0.20 -3.14", "O 2.38 0.28 -2.94", "H 0.77 2.20 -2.14", "O -2.00 1.82 -2.90", "H -0.07 -1.18 -3.24", "H -1.29 2.48 -3.03", "H -2.57 -0.90 -2.12", "H 1.90 -2.53 -2.12", "H 3.10 0.93 -2.86", "O 1.68 -2.31 -3.03", "O 0.74 2.29 -3.13", "H -1.26 -2.67 -2.11", "Al 1.02 0.85 -4.32", "Al -1.70 0.32 -3.95", "O -2.82 -0.78 -3.06"]}, "reacted": {"shape": "three-dimensional", "distances_between_neighbours_ang": [2.22, 2.29, 2.29, 2.33, 2.37, 2.53, 2.59, 2.83, 2.89], "each_atom's_nearest_in_the_slab_ang": ["O 2.02, O 2.29", "H 3.46", "H 2.01", "H 3.58", "H 1.88, O 2.31"], "heights_over_the_clean_slab's_highest_atom_but_H_ang": [1.61, 3.61, 3.92, 4.2, 2.28], "slab_bonds_parted": {"H–O": 1}, "largest_move_of_a_slab_atom_but_H_ang": 0.16, "bader_charge_e": 1.21, "atoms'_Hirshfeld_moments_muB": [0.6, -0.1, 0.3, 0.0, -0.7], "moment_of_the_cell_muB": 0.0, "highest_filled_and_lowest_empty_level_on_the_mesh_from_the_vacuum_eV": [-3.38, -2.68], "distance_to_its_periodic_image_ang": 9.4, "atoms_from_its_middle_ang": ["Mo 0.51 0.31 -1.51", "Mo 1.24 1.26 0.48", "Mo -1.22 0.49 0.80", "Mo 0.54 -0.84 1.07", "Mo -1.07 -1.21 -0.85"], "nearest_slab_atoms_ang": ["H -2.58 -0.13 -0.54", "O -0.26 1.14 -3.19", "O 1.63 -0.99 -3.03", "O -1.32 -1.50 -3.13", "H -0.67 -0.81 -3.36", "H 2.14 -1.48 -2.37", "O 2.26 1.57 -3.11", "H -2.76 0.34 -2.25", "H 0.75 -3.18 -2.25", "H 0.75 3.30 -2.26", "H -3.82 -1.55 -2.27", "Al 0.86 2.11 -4.33", "Al 2.72 0.09 -4.06"]}}, "lone_adatom": {"binding_against_the_free_atom_eV": {"r²SCAN+rVV10": 0.55, "PBEsol": 0.43, "rev-vdW-DF2": 0.52}, "in_r²SCAN+rVV10": {"each_atom's_nearest_in_the_slab_ang": ["O 2.47, H 2.81, H 2.81"], "heights_over_the_clean_slab's_highest_atom_but_H_ang": [2.45], "largest_move_of_a_slab_atom_but_H_ang": 0.04, "bader_charge_e": 0.06, "atoms'_Hirshfeld_moments_muB": [5.6], "moment_of_the_cell_muB": 6.0, "highest_filled_and_lowest_empty_level_on_the_mesh_from_the_vacuum_eV": [-3.57, -1.85]}}, "free_atom's_unpaired_electrons": {"r²SCAN+rVV10": 6.0, "PBEsol": 6.0, "rev-vdW-DF2": 6.0, "HSE06+D3(BJ)": 6.0}, "bulk_metal_cohesive_energy_eV": {"r²SCAN+rVV10": 5.99, "PBEsol": 7.12, "rev-vdW-DF2": 6.76}, "clean_slab_in_r²SCAN+rVV10": {"band_edges_from_the_vacuum_on_a_3x3_mesh_through_Gamma_eV": [-5.57, -0.57]}, "other_runs": "Those of the lone adatom, the clean slab and the other references are in this pair's record of two atoms, and each smaller cluster's in its own.", "notes_on_the_results": {"doubts": ["With 1 and 5 Mo a reacted structure lies lower in r²SCAN+rVV10, so the intact ones that the energies use are only metastable."]}, "run_times": ["relaxations with a learned potential, and not DFT, 4 runs (159 atoms): 2 to 46 s each on one shared H100.", "search for a cluster's structures on the learned potential PET-MAD-S v1.6.0 (159 atoms): 1,835 s on 8 vCPUs (AMD EPYC).", "search for a cluster's structures on the learned potential PET-OMat-S v1.0.0 (159 atoms): 2,123 s on 8 vCPUs (AMD EPYC).", "r²SCAN+rVV10 points of a first look at a cluster (first steps chosen on PET-MAD-S v1.6.0, corrected to them), in the DFT code, 6 runs (159 atoms): 291 to 966 s each on 8 vCPUs (AMD EPYC, Intel Xeon).", "r²SCAN+rVV10 points of a first look at a cluster (first steps chosen on PET-OMat-S v1.0.0, corrected to them), in the DFT code, 9 runs (159 atoms): 407 to 884 s each on 8 vCPUs (AMD EPYC, Intel Xeon).", "r²SCAN+rVV10 points of a first look at a cluster, in the DFT code, 6 runs (159 atoms): 320 to 767 s each on 8 vCPUs (AMD EPYC, Intel Xeon).", "r²SCAN+rVV10 points that relax a cluster (first steps chosen on PET-MAD-S v1.6.0, corrected to them), in the DFT code (159 atoms): 2,020 s on 8 vCPUs (Intel Xeon).", "r²SCAN+rVV10 points that relax a cluster (first steps chosen on PET-OMat-S v1.0.0, corrected to them), in the DFT code, 4 runs (159 atoms): 828 to 1,173 s each on 8 vCPUs (AMD EPYC, Intel Xeon).", "r²SCAN+rVV10 points that relax a cluster, in the DFT code, 4 runs (159 atoms): 397 to 924 s each on 8 vCPUs (AMD EPYC, Intel Xeon).", "r²SCAN+rVV10 points that relax a cluster, with the search for lower states (first steps chosen on PET-OMat-S v1.0.0, corrected to them), in the DFT code (159 atoms): 2,126 s on 16 vCPUs (Intel Xeon).", "r²SCAN+rVV10 points that relax a cluster, with the search for lower states, in the DFT code, 3 runs (159 atoms): 480 to 3,295 s each on 16 vCPUs (AMD EPYC, Intel Xeon).", "PBEsol points that relax a cluster, with the search for lower states (first steps chosen on PET-OMat-S v1.0.0, corrected to them), in the DFT code (159 atoms): 755 s on 16 vCPUs (AMD EPYC).", "PBEsol points that relax a cluster, with the search for lower states, in the DFT code, 3 runs (159 atoms): 635 to 1,250 s each on 16 vCPUs (Intel Xeon).", "rev-vdW-DF2 points that relax a cluster, with the search for lower states (first steps chosen on PET-OMat-S v1.0.0, corrected to them), in the DFT code (159 atoms): 859 s on 16 vCPUs (AMD EPYC).", "rev-vdW-DF2 points that relax a cluster, with the search for lower states, in the DFT code, 3 runs (159 atoms): 336 to 860 s each on 16 vCPUs (AMD EPYC, Intel Xeon).", "r²SCAN+rVV10 single points of a cluster lifted off its slab, with the search for lower states, in the DFT code, 2 runs (5 atoms): 237 to 267 s each on 8 vCPUs (AMD EPYC)."]}